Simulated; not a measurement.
{"material": "Pnma Rb₂ZnCl₄(010) on R-3m RbYS₂(10-14)", "family": "junctions of semiconductors and insulators", "design": {"substrate": "RbYS2", "film": "Rb2ZnCl4", "fit": 1}, "method": "One abrupt interface between two stoichiometric slabs in vacuum, at 0 K, with the film strained to the substrate. Indices are on the axes of each space group's standard setting. Each crystal was relaxed beforehand in r²SCAN+rVV10 in VASP. The learned potential PET-MAD ranked its faces and endings, and with D3 chose the arrangement, and but for magnetic metals and some other magnets set the film's thinning and inner displacements and each slab's far face, which DFT holds as they are. r²SCAN+rVV10 in our DFT code (PAW, 480 eV, dipole correction) relaxed up to 6 Å on each side of the interface, and the same atoms of each slab alone, for up to three pairs of endings. The values are those of the pair with the highest work of separation less the cost of its two cuts, which is the potential's less what the bare slabs gain in DFT. Band edges are those of the unstrained bulk crystals in HSE06, plus any spin–orbit shift from r²SCAN in VASP, lined up by the atoms' potentials in each slab's middle, and followed to the interface along any field there.", "check_against_measurements": {"summary": "The valence offsets were compared with published measurements on 103 pairs, whatever face was measured, and the conduction offsets on 40, many of them derived from measured gaps. They were 0.91 and 0.93 eV off (root mean square). Half of the valence offsets were within 0.38 eV, but 19 missed by over 1 eV, and the worst by 3.9 eV. Sorted afterwards, those with a face that is said to be made neutral by a partly filled plane, or with a warning of a field, did no better than predicting no change, and those with a gap of over 6 eV were about 1.2 eV off. The work and the dipole are unchecked. About a fifth of the library was added after this comparison: most of its magnets, ordered alloys and semimetals, every crystal of over 24 atoms, and those with Pr, Nd or a noble gas.", "properties": {"valence offset": {"bar": "missed, with a mean error in a change of 0.92 eV, against a bar of 0.35 and 1.76 for predicting no change", "least_change_taken_as_resolved": "0.95 eV"}, "conduction offset": {"bar": "missed, with a mean error in a change of 0.70 eV, against a bar of 0.35 and 1.42 for predicting no change", "least_change_taken_as_resolved": "0.95 eV"}}}, "known_limit": "Our DFT code often warns that a k-mesh, which is shifted off Γ, lacks the crystal's symmetry. For 107 bulk crystals with that warning, the HSE06 gaps were within 0.1 eV of VASP's. Its effect on the slabs is untested.", "warnings": ["Only those faces of Rb₂ZnCl₄ that have small cells were tried, so it may have one of lower energy.", "Nothing tests how far the two crystals would react in time, or whether this interface could be grown. Other faces, endings or oxygen contents can give very different values."], "caution": "Some of these results are doubtful; see the notes after them.", "substrate": {"formula": "RbYS2", "space_group": "R-3m", "lattice_lengths_A": [4.047, 4.047, 22.85], "face": "(10-14)", "cells_in_the_ending": 1, "outer_planes_before_relaxing": "RbYS, S at 0.4 Å, RbYS at 3.1 Å", "on_the_relaxed_bare_face": "each element's outermost atom lies at a depth of 0.0 Å for Rb, 0.1 Å for S and 0.5 Å for Y", "hse06_gap_eV": 3.22, "r2scan_rvv10_gap_without_spin_orbit_coupling_eV": 2.65, "spin_orbit_coupling_included": true, "bare_ionisation_energy_eV": 5.16, "bare_electron_affinity_eV": 1.94}, "film": {"formula": "Rb2ZnCl4", "space_group": "Pnma", "lattice_lengths_A": [9.216, 7.102, 12.592], "face": "(010)", "cells_in_the_ending": 1, "outer_planes_before_relaxing": "Cl₂, Rb₄Zn₂Cl₄ at 1.8 Å (the cut goes through a plane of Cl₄, and leaves it partly filled, with Cl₂)", "on_the_relaxed_bare_face": "each element's outermost atom lies at a depth of 0.0 Å for Cl, 1.6 Å for Zn and 1.7 Å for Rb", "note": "The lattice lengths are the unstrained crystal's, and the bare levels the strained film's.", "hse06_gap_eV": 5.96, "r2scan_rvv10_gap_without_spin_orbit_coupling_eV": 5.14, "spin_orbit_coupling_included": true, "bare_ionisation_energy_eV": 8.16, "bare_electron_affinity_eV": 2.2}, "fit": "1 cell of Rb₂ZnCl₄(010) on 3 of RbYS₂(10-14), with [100] along [20-2-1], in 108.5 Å² and 168 atoms; the film is strained by −3.0% and −3.6% in the plane and +2.9% along its normal", "values": {"valence_offset_eV": -2.81, "conduction_offset_eV": -0.07, "work_of_separation_J_per_m2": 0.33, "shortest_distance_across_A": 2.85, "interface_dipole_eV": 0.19, "alignment": "between types I and II, as the two conduction edges are nearly level"}, "standard_errors": {}, "definitions": {"valence_offset_eV": "The film's valence edge less the substrate's.", "conduction_offset_eV": "The film's conduction edge less the substrate's.", "work_of_separation_J_per_m2": "The energy to part the interface into two relaxed slabs, with the film still strained.", "shortest_distance_across_A": "The shortest distance between an atom of the substrate and one of the film.", "interface_dipole_eV": "How far joining raises the film's levels against the substrate's, from where a common vacuum level puts them."}, "search": ["the learned potential PET-MAD, with D3's dispersion, relaxed 32 placings, and has a work of separation of 0.41 J/m² for this one", "RbYS₂ ends, before relaxing and in one cell of its face, in RbYS, S at 0.4 Å, RbYS at 3.1 Å", "Rb₂ZnCl₄ ends, before relaxing and in one cell of its face, in Cl₂, Rb₄Zn₂Cl₄ at 1.8 Å (the cut goes through a plane of Cl₄, and leaves it partly filled, with Cl₂)"], "other_endings": [], "bonding": "shortest distance across 2.85 Å (Cl–Y, the film's atom first); contacts within 1.17 times their covalent radii and 0.7 Å of both atoms' shortest: Cl–Y 1.8 per nm² at 2.85–2.93 Å, Cl–Rb 3.7 per nm² at 3.12–3.69 Å, Rb–S 1.8 per nm² at 3.25–3.34 Å", "structure": {"cell_A": [[0.0, 8.936, 0.0], [-12.142, 0.0, 0.0], [0.0, 0.0, 56.0]], "symbols": "S Rb Y S S Rb Y S S Rb Y S S Rb Y S S Rb Y S S Rb Y S S Rb Y S S Rb Y S S Rb Y S S Rb Y S S Rb Y S S Rb Y S S Rb Y S S Rb Y S S Rb Y S S Rb Y S S Rb Y S S Rb Y S S Rb Y S S Rb Y S S Rb Y S Cl Cl Rb Rb Rb Rb Zn Zn Cl Cl Cl Cl Cl Cl Cl Cl Rb Rb Rb Rb Zn Zn Cl Cl Cl Cl Cl Cl Cl Cl Rb Rb Rb Rb Zn Zn Cl Cl Cl Cl Cl Cl Cl Cl Rb Rb Rb Rb Zn Zn Cl Cl Cl Cl Cl Cl Cl Cl Rb Rb Rb Rb Zn Zn Cl Cl Cl Cl Cl Cl Cl Cl Rb Rb Rb Rb Zn Zn Cl Cl Cl Cl Cl Cl", "substrate_atoms": 84, "positions_from_the_learned_potential_A": [[-6.07, 0.53, 6.81], [-4.04, 6.79, 6.77], [-4.05, 2.26, 7.25], [-6.07, 4.17, 7.24], [-4.05, 2.36, 9.89], [-6.07, 8.66, 9.99], [-6.07, 4.26, 10.0], [-4.05, 6.1, 10.21], [-6.07, 4.2, 12.78], [-4.05, 1.6, 13.0], [-4.05, 6.07, 13.0], [-6.07, 7.94, 13.22], [-4.05, 6.04, 15.76], [-6.07, 3.44, 15.99], [-6.07, 7.9, 15.99], [-4.05, 0.84, 16.21], [-6.07, 7.87, 18.75], [-4.05, 5.27, 18.98], [-4.05, 0.8, 18.98], [-6.07, 2.67, 19.2], [-4.04, 0.77, 21.73], [-6.07, 7.15, 22.01], [-6.06, 2.61, 21.97], [-4.05, 4.51, 22.11], [-6.11, 2.66, 24.67], [-7.99, 0.07, 25.43], [-8.08, 4.56, 24.69], [-6.09, 6.28, 25.15], [-2.02, 0.53, 6.81], [-12.14, 6.79, 6.77], [-0.0, 2.26, 7.25], [-2.02, 4.17, 7.24], [-12.14, 2.36, 9.89], [-2.02, 8.66, 9.99], [-2.02, 4.26, 10.0], [-0.0, 6.1, 10.21], [-2.02, 4.2, 12.78], [-0.0, 1.6, 13.0], [-0.0, 6.07, 13.0], [-2.02, 7.94, 13.22], [-0.0, 6.04, 15.76], [-2.02, 3.44, 15.99], [-2.02, 7.9, 15.99], [-0.0, 0.84, 16.21], [-2.02, 7.87, 18.75], [-0.0, 5.27, 18.98], [-0.0, 0.8, 18.98], [-2.02, 2.67, 19.2], [-0.0, 0.76, 21.75], [-2.02, 7.13, 22.04], [-2.02, 2.64, 21.98], [-12.12, 4.53, 22.16], [-2.02, 2.67, 24.67], [-3.98, 0.1, 25.09], [-4.06, 4.55, 24.82], [-2.03, 6.32, 25.22], [-10.12, 0.53, 6.81], [-8.09, 6.79, 6.77], [-8.1, 2.26, 7.25], [-10.12, 4.17, 7.24], [-8.09, 2.36, 9.89], [-10.12, 8.66, 9.99], [-10.12, 4.26, 10.0], [-8.1, 6.1, 10.21], [-10.12, 4.2, 12.78], [-8.1, 1.6, 13.0], [-8.1, 6.07, 13.0], [-10.12, 7.94, 13.22], [-8.1, 6.04, 15.76], [-10.12, 3.44, 15.99], [-10.12, 7.9, 15.99], [-8.1, 0.84, 16.21], [-10.12, 7.87, 18.75], [-8.1, 5.27, 18.98], [-8.1, 0.8, 18.98], [-10.12, 2.67, 19.2], [-8.1, 0.77, 21.74], [-10.11, 7.15, 22.08], [-10.13, 2.6, 21.99], [-8.11, 4.52, 22.07], [-10.08, 2.66, 24.74], [-12.13, 0.08, 25.2], [-0.01, 4.54, 24.89], [-10.09, 6.28, 25.33], [-11.51, 7.63, 49.23], [-9.74, 3.16, 49.22], [-3.65, 1.71, 47.15], [-5.45, 6.17, 47.15], [-11.98, 4.83, 47.54], [-9.27, 0.35, 47.53], [-8.47, 3.9, 47.57], [-0.64, 8.38, 47.58], [-0.46, 1.66, 47.14], [-8.64, 6.13, 47.14], [-6.33, 3.21, 47.82], [-2.78, 7.69, 47.84], [-6.02, 0.08, 45.76], [-3.09, 4.55, 45.76], [-9.25, 2.99, 45.6], [-12.02, 7.45, 45.61], [-11.58, 1.29, 43.91], [-9.68, 5.76, 43.91], [-2.54, 7.1, 43.62], [-6.58, 2.64, 43.63], [-6.67, 8.03, 43.83], [-2.44, 3.56, 43.83], [-2.81, 1.35, 43.88], [-6.3, 5.82, 43.88], [-8.78, 8.77, 43.6], [-0.34, 4.3, 43.58], [-11.75, 7.56, 42.02], [-9.5, 3.08, 42.01], [-3.44, 4.36, 41.96], [-5.69, 8.83, 41.96], [-3.64, 1.64, 40.16], [-5.47, 6.12, 40.16], [-0.48, 4.84, 40.16], [-8.64, 0.4, 40.17], [-8.56, 3.95, 40.16], [-0.55, 8.41, 40.16], [-0.4, 1.69, 40.16], [-8.71, 6.17, 40.16], [-6.48, 3.08, 40.17], [-2.63, 7.55, 40.16], [-5.69, 8.83, 38.36], [-3.43, 4.35, 38.36], [-9.49, 3.08, 38.31], [-11.75, 7.55, 38.31], [-11.54, 1.33, 36.51], [-9.71, 5.79, 36.51], [-2.57, 7.07, 36.51], [-6.55, 2.58, 36.51], [-6.62, 7.96, 36.51], [-2.49, 3.5, 36.51], [-2.64, 1.28, 36.5], [-6.47, 5.74, 36.5], [-8.7, 8.83, 36.51], [-0.41, 4.37, 36.51], [-11.75, 7.56, 34.71], [-9.5, 3.08, 34.71], [-3.44, 4.36, 34.65], [-5.69, 8.83, 34.65], [-3.56, 1.58, 32.93], [-5.45, 6.19, 32.9], [-0.27, 4.71, 33.06], [-8.81, 0.4, 33.12], [-8.51, 4.06, 32.92], [-0.45, 8.21, 32.73], [-0.2, 1.52, 32.86], [-8.65, 6.25, 33.23], [-6.44, 3.17, 32.83], [-2.54, 7.44, 32.41], [-6.12, 0.03, 31.31], [-2.3, 3.44, 30.47], [-9.5, 3.49, 30.94], [-11.47, 7.36, 30.94], [-11.47, 1.45, 29.71], [-9.78, 5.88, 28.62], [-2.89, 6.65, 28.65], [-6.48, 2.66, 29.46], [-6.71, 8.06, 29.32], [-2.17, 2.91, 28.22], [-1.78, 0.71, 27.9], [-6.61, 5.84, 29.57], [-8.72, 0.04, 28.71], [-0.2, 4.03, 27.7], [-4.1, 3.84, 27.53], [-5.25, 0.04, 27.91]], "relaxed_positions_A": [[-6.07, 0.53, 6.81], [-4.04, 6.79, 6.77], [-4.05, 2.26, 7.25], [-6.07, 4.17, 7.24], [-4.05, 2.36, 9.89], [-6.07, 8.66, 9.99], [-6.07, 4.26, 10.0], [-4.05, 6.1, 10.21], [-6.07, 4.2, 12.78], [-4.05, 1.6, 13.0], [-4.05, 6.07, 13.0], [-6.07, 7.94, 13.22], [-4.05, 6.04, 15.76], [-6.07, 3.44, 15.99], [-6.07, 7.9, 15.99], [-4.05, 0.84, 16.21], [-6.07, 7.87, 18.75], [-4.05, 5.27, 18.98], [-4.05, 0.8, 18.98], [-6.07, 2.67, 19.2], [-4.04, 0.78, 21.75], [-6.07, 7.15, 21.99], [-6.07, 2.6, 21.95], [-4.06, 4.51, 22.11], [-6.12, 2.68, 24.69], [-8.01, 0.08, 25.35], [-8.08, 4.58, 24.67], [-6.1, 6.29, 25.2], [-2.02, 0.53, 6.81], [-12.14, 6.79, 6.77], [-0.0, 2.26, 7.25], [-2.02, 4.17, 7.24], [-12.14, 2.36, 9.89], [-2.02, 8.66, 9.99], [-2.02, 4.26, 10.0], [-0.0, 6.1, 10.21], [-2.02, 4.2, 12.78], [0.0, 1.6, 13.0], [0.0, 6.07, 13.0], [-2.02, 7.94, 13.22], [0.0, 6.04, 15.76], [-2.02, 3.44, 15.99], [-2.02, 7.9, 15.99], [0.0, 0.84, 16.21], [-2.02, 7.87, 18.75], [0.0, 5.27, 18.98], [0.0, 0.8, 18.98], [-2.02, 2.67, 19.2], [-0.01, 0.77, 21.77], [-2.03, 7.13, 22.0], [-2.02, 2.64, 21.97], [-12.13, 4.52, 22.16], [-2.02, 2.69, 24.71], [-4.01, 0.11, 25.04], [-4.08, 4.56, 24.79], [-2.05, 6.33, 25.24], [-10.12, 0.53, 6.81], [-8.09, 6.79, 6.77], [-8.1, 2.26, 7.25], [-10.12, 4.17, 7.24], [-8.09, 2.36, 9.89], [-10.12, 8.66, 9.99], [-10.12, 4.26, 10.0], [-8.1, 6.1, 10.21], [-10.12, 4.2, 12.78], [-8.1, 1.6, 13.0], [-8.1, 6.07, 13.0], [-10.12, 7.94, 13.22], [-8.1, 6.04, 15.76], [-10.12, 3.44, 15.99], [-10.12, 7.9, 15.99], [-8.1, 0.84, 16.21], [-10.12, 7.87, 18.75], [-8.1, 5.27, 18.98], [-8.1, 0.8, 18.98], [-10.12, 2.67, 19.2], [-8.1, 0.77, 21.77], [-10.12, 7.16, 22.03], [-10.13, 2.6, 21.97], [-8.11, 4.53, 22.06], [-10.09, 2.68, 24.76], [-12.14, 0.1, 25.14], [-0.01, 4.55, 24.85], [-10.1, 6.31, 25.31], [-11.46, 7.56, 49.2], [-9.7, 3.09, 49.19], [-3.61, 1.63, 47.12], [-5.4, 6.1, 47.12], [-11.93, 4.76, 47.51], [-9.22, 0.28, 47.5], [-8.42, 3.83, 47.54], [-0.6, 8.3, 47.55], [-0.42, 1.59, 47.11], [-8.6, 6.06, 47.11], [-6.29, 3.14, 47.79], [-2.73, 7.61, 47.81], [-5.98, 0.01, 45.73], [-3.04, 4.47, 45.73], [-9.2, 2.92, 45.57], [-11.98, 7.38, 45.57], [-11.53, 1.22, 43.88], [-9.63, 5.69, 43.88], [-2.49, 7.03, 43.59], [-6.53, 2.56, 43.6], [-6.63, 7.96, 43.8], [-2.4, 3.49, 43.8], [-2.77, 1.28, 43.85], [-6.25, 5.75, 43.85], [-8.73, 8.7, 43.57], [-0.29, 4.23, 43.55], [-11.7, 7.48, 41.99], [-9.46, 3.01, 41.98], [-3.39, 4.29, 41.93], [-5.64, 8.76, 41.93], [-3.59, 1.57, 40.13], [-5.43, 6.05, 40.13], [-0.43, 4.77, 40.13], [-8.6, 0.32, 40.14], [-8.52, 3.88, 40.13], [-0.5, 8.33, 40.13], [-0.35, 1.62, 40.13], [-8.67, 6.1, 40.13], [-6.44, 3.01, 40.13], [-2.59, 7.47, 40.13], [-5.64, 8.76, 38.33], [-3.39, 4.28, 38.33], [-9.45, 3.01, 38.28], [-11.7, 7.48, 38.28], [-11.5, 1.26, 36.48], [-9.66, 5.72, 36.48], [-2.52, 7.0, 36.48], [-6.5, 2.51, 36.48], [-6.57, 7.89, 36.48], [-2.45, 3.43, 36.47], [-2.6, 1.21, 36.47], [-6.43, 5.67, 36.47], [-8.66, 8.76, 36.48], [-0.36, 4.3, 36.48], [-11.7, 7.48, 34.68], [-9.46, 3.01, 34.67], [-3.39, 4.29, 34.62], [-5.64, 8.76, 34.62], [-3.56, 1.54, 32.79], [-5.39, 6.14, 32.75], [-0.24, 4.71, 32.88], [-8.83, 0.36, 32.94], [-8.48, 4.05, 32.9], [-0.41, 8.22, 32.73], [-0.21, 1.52, 32.92], [-8.55, 6.22, 33.35], [-6.43, 3.13, 32.81], [-2.48, 7.41, 32.47], [-6.09, 0.02, 31.29], [-2.26, 3.41, 30.44], [-9.55, 3.55, 30.97], [-11.35, 7.43, 31.0], [-11.5, 1.49, 29.68], [-9.82, 5.92, 28.52], [-2.88, 6.63, 28.45], [-6.53, 2.65, 29.33], [-6.7, 8.04, 29.29], [-2.17, 2.9, 28.1], [-1.78, 0.69, 27.92], [-6.69, 5.83, 29.63], [-8.72, 0.06, 28.78], [-0.21, 4.06, 27.72], [-4.13, 3.82, 27.54], [-5.24, 0.03, 27.91]], "largest_force_eV_per_A": 0.043}, "notes_on_the_results": {"warnings": ["Rb₂ZnCl₄'s bare levels, and so the dipole, are those of its partly filled plane, and may be far from a real surface's. So may the line-up, where the crystals hardly bond.", "The joined cell has rearranged, moving an atom of Cl in Rb₂ZnCl₄ by 1.6 Å, and another search could end elsewhere.", "In the joined cell, through much of the slab of Rb₂ZnCl₄, some distances between neighbours have changed by about 0.4 Å beyond any strain, so it may no longer have the structure that is named."]}, "run_times": ["structure search with the learned potential PET-MAD and D3 (168 atoms): 261 s on 16 vCPUs (AMD EPYC).", "r²SCAN+rVV10 potentials and edges of a bulk crystal in our DFT code, 2 runs (4 to 28 atoms): 6 to 13 s each on 16 vCPUs (AMD EPYC, Intel Xeon).", "HSE06 band edges of a bulk crystal in our DFT code (4 atoms): 7 s on 16 vCPUs (AMD EPYC).", "HSE06 band edges of a bulk crystal in our DFT code (28 atoms): 16 s on 60 vCPUs (Intel Xeon).", "r²SCAN+rVV10 relaxation of a slab in our DFT code, 3 runs (84 to 168 atoms): 46 to 647 s each on 16 vCPUs (AMD EPYC, Intel Xeon).", "r²SCAN+rVV10 single point of a slab in our DFT code, 3 runs (84 to 168 atoms): 52 to 267 s each on 16 vCPUs (AMD EPYC, Intel Xeon)."]}